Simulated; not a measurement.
{"series": "Adsorption of the hydrogen halides on bare α-MoO₃(010)", "what_changes": "the halogen", "about": "These values are gathered from the members' own records, and the series may have further members that aren't given here. A pair of members is compared in the methods that have both. The methods disagree on it if two put it in opposite orders, each by more than any stated margin, and it's otherwise too close to tell if one is within that margin. Signs are counted likewise. A percentage is null where the mean size is within the margin. Agreement between methods doesn't show that they're right.", "quantities": [{"quantity": "adsorption energy, in eV", "methods_and_checks": ["Plane-wave PAW DFT, with one adsorbate in a periodic slab's cell. A learned potential proposed the poses, r²SCAN+rVV10 relaxed the best, and the other functionals took its lowest structure, which they relaxed again on metals and left as it was elsewhere, so another form may be lower in them. Each value is for the lowest structure found in which the adsorbate stays whole, counted from the clean slab and the free adsorbate, and is negative for binding. A member that reacted in every start, or in effect in its lowest structure, is missing. Reactions weren't searched for and no barrier was calculated, so a member with no remark on a lower product may be only metastable too. Members can also differ in their cell, as each one's coverage shows, and unlike surfaces in their slab's thickness and in how fully they're ended."], "members": [{"member": "HF", "note": "0.8 per nm²; hydrogen-bonded; its class is unchecked against measurements", "r²SCAN+rVV10": -0.3, "rev-vdW-DF2": -0.19, "RPBE-D3": -0.13, "HSE06-D3": -0.17, "ωB97M-V": -0.25}, {"member": "HCl", "note": "0.8 per nm²; hydrogen-bonded; its class is unchecked against measurements", "r²SCAN+rVV10": -0.19, "rev-vdW-DF2": -0.14, "RPBE-D3": -0.15, "HSE06-D3": -0.19, "ωB97M-V": -0.17}, {"member": "HBr", "note": "0.8 per nm²; no bond to the surface; its class is unchecked against measurements", "r²SCAN+rVV10": -0.19, "rev-vdW-DF2": -0.14, "RPBE-D3": -0.16, "HSE06-D3": -0.21, "ωB97M-V": -0.18}], "agreement": {"margin": 0.05, "all methods": {"on_each_member's_sign": {"agree": 3, "disagree": 0}, "on_each_pair's_order": {"agree": 0, "disagree": 0, "too_close_to_tell": 3}}, "rev-vdW-DF2 against r²SCAN+rVV10": {"on_each_member's_sign": {"agree": 3, "disagree": 0}, "on_each_pair's_order": {"agree": 0, "disagree": 0, "too_close_to_tell": 3}, "mean_difference": 0.07, "mean_absolute_difference_as_percent_of_the_mean_size": 30.9, "mean_absolute_difference_in_changes_between_members_as_percent_of_their_mean_size": 54.5}, "RPBE-D3 against r²SCAN+rVV10": {"on_each_member's_sign": {"agree": 3, "disagree": 0}, "on_each_pair's_order": {"agree": 0, "disagree": 0, "too_close_to_tell": 3}, "mean_difference": 0.08, "mean_absolute_difference_as_percent_of_the_mean_size": 35.3, "mean_absolute_difference_in_changes_between_members_as_percent_of_their_mean_size": 127.3}, "HSE06-D3 against r²SCAN+rVV10": {"on_each_member's_sign": {"agree": 3, "disagree": 0}, "on_each_pair's_order": {"agree": 0, "disagree": 0, "too_close_to_tell": 3}, "mean_difference": 0.0367, "mean_absolute_difference_as_percent_of_the_mean_size": 22.1, "mean_absolute_difference_in_changes_between_members_as_percent_of_their_mean_size": 136.4}, "ωB97M-V against r²SCAN+rVV10": {"on_each_member's_sign": {"agree": 3, "disagree": 0}, "on_each_pair's_order": {"agree": 2, "disagree": 0, "too_close_to_tell": 1}, "mean_difference": 0.0267, "mean_absolute_difference_as_percent_of_the_mean_size": 11.8, "mean_absolute_difference_in_changes_between_members_as_percent_of_their_mean_size": 36.4}}}]}